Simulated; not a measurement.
{"series": "Ordered monolayers: R–C≡CH → RCC* + ½ H₂; bare Ni(111); 3.85 molecules per nm²", "what_changes": "the tail", "about": "These values are gathered from the members' own records, and the series may have further members that aren't given here. A pair of members is compared in the methods that have both. The methods disagree on it if two put it in opposite orders, each by more than any stated margin, and it's otherwise too close to tell if one is within that margin. Signs are counted likewise. A percentage is null where the mean size is within the margin. Agreement between methods doesn't show that they're right.", "quantities": [{"quantity": "the energy of the equation, per molecule, in eV", "methods_and_checks": ["Plane-wave PAW DFT in VASP 6.6.1, at 0 K with no vibrations. rev-vdW-DF2 relaxed the structures, and r²SCAN+rVV10, optB88-vdW and BEEF-vdW are single points on those. These calculations missed our marks against measured monolayers, as their changes of work function are off by 69 to 87%, mostly too negative, and their energies are unchecked. A second, harder search of 55 random layers found a packing over 0.1 eV lower for 3 of them, by up to 0.3 eV (16%). It moved their changes of work function, which depend strongly on the packing, by about 0.14 eV (12%) on average, and by up to 1.6 eV."], "members": [{"member": "R = phenyl", "rev-vdW-DF2": -2.22, "r²SCAN+rVV10": -2.31, "optB88-vdW": -2.17, "BEEF-vdW": -1.5}, {"member": "R = octyl", "rev-vdW-DF2": -2.48, "r²SCAN+rVV10": -2.56, "optB88-vdW": -2.6, "BEEF-vdW": -1.64}, {"member": "R = dodecyl", "rev-vdW-DF2": -2.82, "r²SCAN+rVV10": -2.84, "optB88-vdW": -3.09, "BEEF-vdW": -2.07}, {"member": "R = octadecyl", "rev-vdW-DF2": -3.36, "r²SCAN+rVV10": -3.41, "optB88-vdW": -3.81, "BEEF-vdW": -2.52}], "agreement": {"margin": 0.1, "all methods": {"on_each_member's_sign": {"agree": 4, "disagree": 0}, "on_each_pair's_order": {"agree": 6, "disagree": 0}}, "r²SCAN+rVV10 against rev-vdW-DF2": {"on_each_member's_sign": {"agree": 4, "disagree": 0}, "on_each_pair's_order": {"agree": 6, "disagree": 0}, "mean_difference": -0.06, "mean_absolute_difference_as_percent_of_the_mean_size": 2.2, "mean_absolute_difference_in_changes_between_members_as_percent_of_their_mean_size": 6.4}, "optB88-vdW against rev-vdW-DF2": {"on_each_member's_sign": {"agree": 4, "disagree": 0}, "on_each_pair's_order": {"agree": 6, "disagree": 0}, "mean_difference": -0.198, "mean_absolute_difference_as_percent_of_the_mean_size": 8.2, "mean_absolute_difference_in_changes_between_members_as_percent_of_their_mean_size": 43.9}, "BEEF-vdW against rev-vdW-DF2": {"on_each_member's_sign": {"agree": 4, "disagree": 0}, "on_each_pair's_order": {"agree": 6, "disagree": 0}, "mean_difference": 0.788, "mean_absolute_difference_as_percent_of_the_mean_size": 29.0, "mean_absolute_difference_in_changes_between_members_as_percent_of_their_mean_size": 12.0}}}, {"quantity": "the change of work function, in eV", "methods_and_checks": ["Plane-wave PAW DFT in VASP 6.6.1, at 0 K with no vibrations. rev-vdW-DF2 relaxed the structures, and r²SCAN+rVV10, optB88-vdW and BEEF-vdW are single points on those. These calculations missed our marks against measured monolayers, as their changes of work function are off by 69 to 87%, mostly too negative, and their energies are unchecked. A second, harder search of 55 random layers found a packing over 0.1 eV lower for 3 of them, by up to 0.3 eV (16%). It moved their changes of work function, which depend strongly on the packing, by about 0.14 eV (12%) on average, and by up to 1.6 eV."], "members": [{"member": "R = phenyl", "rev-vdW-DF2": -1.35, "r²SCAN+rVV10": -1.13, "optB88-vdW": -1.31, "BEEF-vdW": -1.16}, {"member": "R = octyl", "rev-vdW-DF2": -1.42, "r²SCAN+rVV10": -1.29, "optB88-vdW": -1.39, "BEEF-vdW": -1.26}, {"member": "R = dodecyl", "rev-vdW-DF2": -1.41, "r²SCAN+rVV10": -1.24, "optB88-vdW": -1.37, "BEEF-vdW": -1.24}, {"member": "R = octadecyl", "rev-vdW-DF2": -1.41, "r²SCAN+rVV10": -1.25, "optB88-vdW": -1.35, "BEEF-vdW": -1.24}], "agreement": {"margin": 0.3, "all methods": {"on_each_member's_sign": {"agree": 4, "disagree": 0}, "on_each_pair's_order": {"agree": 0, "disagree": 0, "too_close_to_tell": 6}}, "r²SCAN+rVV10 against rev-vdW-DF2": {"on_each_member's_sign": {"agree": 4, "disagree": 0}, "on_each_pair's_order": {"agree": 0, "disagree": 0, "too_close_to_tell": 6}, "mean_difference": 0.17, "mean_absolute_difference_as_percent_of_the_mean_size": 12.2, "mean_absolute_difference_in_changes_between_members_as_percent_of_their_mean_size": null}, "optB88-vdW against rev-vdW-DF2": {"on_each_member's_sign": {"agree": 4, "disagree": 0}, "on_each_pair's_order": {"agree": 0, "disagree": 0, "too_close_to_tell": 6}, "mean_difference": 0.0425, "mean_absolute_difference_as_percent_of_the_mean_size": 3.0, "mean_absolute_difference_in_changes_between_members_as_percent_of_their_mean_size": null}, "BEEF-vdW against rev-vdW-DF2": {"on_each_member's_sign": {"agree": 4, "disagree": 0}, "on_each_pair's_order": {"agree": 0, "disagree": 0, "too_close_to_tell": 6}, "mean_difference": 0.172, "mean_absolute_difference_as_percent_of_the_mean_size": 12.3, "mean_absolute_difference_in_changes_between_members_as_percent_of_their_mean_size": null}}}]}